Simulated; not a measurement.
{"material": "P6₃mc CdSe(11-20) on I4₁/a SrZnF₄(112)", "family": "junctions of semiconductors and insulators", "design": {"substrate": "SrZnF4", "film": "CdSe", "fit": 1}, "method": "One abrupt interface between two stoichiometric slabs in vacuum, at 0 K, with the film strained to the substrate. Indices are on the axes of each space group's standard setting. Each crystal was relaxed beforehand in r²SCAN+rVV10 in VASP. The learned potential PET-MAD ranked its faces and endings, and with D3 chose the arrangement, and but for magnetic metals and some other magnets set the film's thinning and inner displacements and each slab's far face, which DFT holds as they are. r²SCAN+rVV10 in our DFT code (PAW, 480 eV, dipole correction) relaxed up to 6 Å on each side of the interface, and the same atoms of each slab alone, for up to three pairs of endings. The values are those of the pair with the highest work of separation less the cost of its two cuts, which is the potential's less what the bare slabs gain in DFT. Band edges are those of the unstrained bulk crystals in HSE06, plus any spin–orbit shift from r²SCAN in VASP, lined up by the atoms' potentials in each slab's middle, and followed to the interface along any field there.", "check_against_measurements": {"summary": "The valence offsets were compared with published measurements on 103 pairs, whatever face was measured, and the conduction offsets on 40, many of them derived from measured gaps. They were 0.91 and 0.93 eV off (root mean square). Half of the valence offsets were within 0.38 eV, but 19 missed by over 1 eV, and the worst by 3.9 eV. Sorted afterwards, those with a face that is said to be made neutral by a partly filled plane, or with a warning of a field, did no better than predicting no change, and those with a gap of over 6 eV were about 1.2 eV off. The work and the dipole are unchecked. About a fifth of the library was added after this comparison: most of its magnets, ordered alloys and semimetals, every crystal of over 24 atoms, and those with Pr, Nd or a noble gas.", "properties": {"valence offset": {"bar": "missed, with a mean error in a change of 0.92 eV, against a bar of 0.35 and 1.76 for predicting no change", "least_change_taken_as_resolved": "0.95 eV"}, "conduction offset": {"bar": "missed, with a mean error in a change of 0.70 eV, against a bar of 0.35 and 1.42 for predicting no change", "least_change_taken_as_resolved": "0.95 eV"}}}, "known_limit": "Our DFT code often warns that a k-mesh, which is shifted off Γ, lacks the crystal's symmetry. For 107 bulk crystals with that warning, the HSE06 gaps were within 0.1 eV of VASP's. Its effect on the slabs is untested.", "warnings": ["Nothing tests how far the two crystals would react in time, or whether this interface could be grown. Other faces, endings or oxygen contents can give very different values."], "substrate": {"formula": "SrZnF4", "space_group": "I4_1/a", "lattice_lengths_A": [5.427, 5.427, 11.55], "face": "(112)", "cells_in_the_ending": 1, "outer_planes_before_relaxing": "F, F₂ at 0.5 Å, Sr₂Zn₂F at 1.2 Å, F at 1.6 Å", "on_the_relaxed_bare_face": "each element's outermost atom lies at a depth of 0.0 Å for F, 0.8 Å for Zn and 0.9 Å for Sr", "hse06_gap_eV": 7.66, "r2scan_rvv10_gap_without_spin_orbit_coupling_eV": 5.89, "spin_orbit_coupling_included": true, "bare_ionisation_energy_eV": 9.68, "bare_electron_affinity_eV": 2.02}, "film": {"formula": "CdSe", "space_group": "P6_3mc", "lattice_lengths_A": [4.328, 4.328, 7.049], "face": "(11-20)", "cells_in_the_ending": 1, "outer_planes_before_relaxing": "Cd₂Se₂, Cd₂Se₂ at 2.2 Å", "on_the_relaxed_bare_face": "each element's outermost atom lies at a depth of 0.0 Å for Se and 0.7 Å for Cd", "note": "The lattice lengths are the unstrained crystal's, and the bare levels the strained film's.", "hse06_gap_eV": 1.46, "r2scan_rvv10_gap_without_spin_orbit_coupling_eV": 1.08, "spin_orbit_coupling_included": true, "bare_ionisation_energy_eV": 6.15, "bare_electron_affinity_eV": 4.69}, "fit": "1 cell of CdSe(11-20) on 1 of SrZnF₄(112), with [0001] along [11-1], in 53.2 Å² and 116 atoms; the film is strained by +2.4% and −1.6% in the plane and −0.4% along its normal", "values": {"valence_offset_eV": 3.43, "conduction_offset_eV": -2.76, "work_of_separation_J_per_m2": 0.63, "shortest_distance_across_A": 2.28, "interface_dipole_eV": -0.09, "alignment": "straddling (type I), with the lower conduction edge in CdSe and the higher valence edge in CdSe"}, "standard_errors": {}, "definitions": {"valence_offset_eV": "The film's valence edge less the substrate's.", "conduction_offset_eV": "The film's conduction edge less the substrate's.", "work_of_separation_J_per_m2": "The energy to part the interface into two relaxed slabs, with the film still strained.", "shortest_distance_across_A": "The shortest distance between an atom of the substrate and one of the film.", "interface_dipole_eV": "How far joining raises the film's levels against the substrate's, from where a common vacuum level puts them."}, "search": ["the learned potential PET-MAD, with D3's dispersion, relaxed 32 placings, and has a work of separation of 0.64 J/m² for this one", "SrZnF₄ ends, before relaxing and in one cell of its face, in F, F₂ at 0.5 Å, Sr₂Zn₂F at 1.2 Å, F at 1.6 Å", "CdSe ends, before relaxing and in one cell of its face, in Cd₂Se₂, Cd₂Se₂ at 2.2 Å"], "other_endings": [], "bonding": "shortest distance across 2.28 Å (Cd–F, the film's atom first); contacts within 1.17 times their covalent radii and 0.7 Å of both atoms' shortest: Cd–F 3.8 per nm² at 2.28–2.32 Å, Se–Zn 1.9 per nm² at 2.43 Å, Se–Sr 1.9 per nm² at 3.60 Å", "structure": {"cell_A": [[6.934, 0.0, 0.0], [0.0, 7.674, 0.0], [0.0, 0.0, 56.0]], "symbols": "F F F F Sr Sr Zn Zn F F F F F F F F Sr Sr Zn Zn F F F F F F F F Sr Sr Zn Zn F F F F F F F F Sr Sr Zn Zn F F F F F F F F Sr Sr Zn Zn F F F F F F F F Sr Sr Zn Zn F F F F Cd Cd Se Se Cd Cd Se Se Cd Cd Se Se Cd Cd Se Se Cd Cd Se Se Cd Cd Se Se Cd Cd Se Se Cd Cd Se Se Cd Cd Se Se Cd Cd Se Se Cd Cd Se Se", "substrate_atoms": 72, "positions_from_the_learned_potential_A": [[0.67, 4.0, 7.4], [3.84, 6.05, 7.49], [1.49, 0.56, 7.45], [4.16, 1.64, 7.88], [6.6, 1.85, 8.29], [3.05, 3.9, 8.27], [6.7, 5.42, 8.55], [3.12, 7.64, 8.21], [5.43, 4.03, 8.81], [1.59, 5.68, 9.16], [6.09, 7.19, 8.99], [1.68, 2.37, 9.61], [3.29, 7.49, 10.15], [5.97, 2.14, 10.66], [3.55, 4.12, 10.73], [6.38, 5.35, 11.08], [1.92, 5.79, 11.51], [5.37, 7.61, 11.44], [1.92, 1.93, 11.45], [5.3, 3.76, 11.44], [0.88, 0.33, 11.76], [3.63, 1.6, 12.26], [1.25, 3.53, 12.29], [3.97, 6.08, 12.77], [5.43, 3.52, 13.37], [1.22, 6.07, 13.84], [5.77, 0.32, 13.88], [1.58, 1.61, 14.38], [4.03, 1.92, 14.67], [0.56, 3.84, 14.67], [4.03, 5.76, 14.67], [0.56, 0.0, 14.67], [3.02, 4.15, 14.95], [5.76, 5.43, 15.45], [3.37, 7.36, 15.49], [6.1, 2.24, 15.97], [0.62, 7.35, 16.56], [3.34, 2.23, 17.04], [0.96, 4.16, 17.08], [3.7, 5.45, 17.58], [6.15, 5.76, 17.86], [2.69, 0.0, 17.86], [6.15, 1.92, 17.86], [2.69, 3.84, 17.86], [5.14, 0.31, 18.15], [0.95, 1.6, 18.65], [5.5, 3.53, 18.69], [1.29, 6.08, 19.16], [2.74, 3.52, 19.76], [5.37, 6.04, 20.16], [3.09, 0.33, 20.31], [5.8, 1.63, 20.9], [1.34, 1.92, 21.09], [4.8, 3.87, 21.1], [1.37, 5.71, 21.02], [4.84, 7.65, 21.02], [0.32, 4.13, 21.33], [2.97, 5.34, 21.97], [0.56, 7.3, 21.74], [3.32, 2.44, 22.4], [4.95, 7.04, 22.83], [0.72, 2.28, 23.7], [5.26, 4.23, 23.55], [0.97, 5.32, 24.39], [3.48, 5.71, 24.33], [6.91, 7.57, 24.1], [3.21, 1.86, 24.23], [6.77, 3.75, 24.62], [2.41, 0.16, 23.78], [5.04, 1.43, 24.71], [2.9, 3.45, 25.32], [5.39, 6.55, 25.7], [5.02, 1.14, 47.89], [1.56, 2.83, 47.9], [2.61, 0.6, 48.6], [6.08, 3.38, 48.6], [5.35, 4.55, 46.37], [1.88, 7.1, 46.37], [2.68, 4.55, 46.27], [6.15, 7.1, 46.27], [5.35, 0.73, 44.1], [1.88, 3.25, 44.1], [2.7, 0.73, 44.17], [6.16, 3.26, 44.17], [5.38, 4.55, 42.0], [1.91, 7.11, 42.0], [2.73, 4.58, 42.0], [6.2, 7.08, 42.0], [5.38, 0.71, 39.84], [1.91, 3.27, 39.84], [2.73, 0.74, 39.84], [6.2, 3.24, 39.84], [5.38, 4.55, 37.69], [1.91, 7.11, 37.69], [2.73, 4.58, 37.69], [6.2, 7.08, 37.69], [5.38, 0.71, 35.53], [1.91, 3.27, 35.53], [2.73, 0.74, 35.53], [6.2, 3.24, 35.53], [5.38, 4.55, 33.38], [1.91, 7.11, 33.38], [2.73, 4.58, 33.38], [6.2, 7.08, 33.38], [5.37, 0.75, 31.25], [1.89, 3.25, 31.26], [2.72, 0.73, 31.24], [6.19, 3.27, 31.19], [5.44, 4.63, 28.99], [1.86, 7.05, 29.14], [2.78, 4.55, 29.13], [6.15, 7.15, 29.09], [5.07, 0.73, 27.0], [1.88, 2.9, 27.35], [2.48, 0.44, 26.85], [6.24, 3.17, 26.92]], "relaxed_positions_A": [[0.67, 4.0, 7.4], [3.84, 6.05, 7.49], [1.49, 0.56, 7.45], [4.16, 1.64, 7.88], [6.6, 1.85, 8.29], [3.05, 3.9, 8.27], [6.7, 5.42, 8.55], [3.12, 7.64, 8.21], [5.43, 4.03, 8.81], [1.59, 5.68, 9.16], [6.09, 7.19, 8.99], [1.68, 2.37, 9.61], [3.29, 7.49, 10.15], [5.97, 2.14, 10.66], [3.55, 4.12, 10.73], [6.38, 5.35, 11.08], [1.92, 5.79, 11.51], [5.37, 7.61, 11.44], [1.92, 1.93, 11.45], [5.3, 3.76, 11.44], [0.88, 0.33, 11.76], [3.63, 1.6, 12.26], [1.25, 3.53, 12.29], [3.97, 6.08, 12.77], [5.43, 3.52, 13.37], [1.22, 6.07, 13.84], [5.77, 0.32, 13.88], [1.58, 1.61, 14.38], [4.03, 1.92, 14.67], [0.56, 3.84, 14.67], [4.03, 5.76, 14.67], [0.56, 0.0, 14.67], [3.02, 4.15, 14.95], [5.76, 5.43, 15.45], [3.37, 7.36, 15.49], [6.1, 2.24, 15.97], [0.62, 7.35, 16.56], [3.34, 2.23, 17.04], [0.96, 4.16, 17.08], [3.7, 5.45, 17.58], [6.15, 5.76, 17.86], [2.69, 0.0, 17.86], [6.15, 1.92, 17.86], [2.69, 3.84, 17.86], [5.14, 0.31, 18.15], [0.95, 1.6, 18.65], [5.5, 3.53, 18.69], [1.29, 6.08, 19.16], [2.74, 3.52, 19.76], [5.35, 6.04, 20.15], [3.09, 0.33, 20.3], [5.8, 1.63, 20.88], [1.34, 1.91, 21.1], [4.81, 3.87, 21.11], [1.37, 5.71, 21.03], [4.83, 7.66, 21.03], [0.32, 4.13, 21.31], [2.97, 5.34, 21.96], [0.55, 7.3, 21.73], [3.33, 2.43, 22.39], [4.95, 7.04, 22.83], [0.72, 2.27, 23.68], [5.26, 4.24, 23.54], [0.96, 5.32, 24.36], [3.47, 5.71, 24.34], [6.91, 7.57, 24.09], [3.21, 1.85, 24.22], [6.77, 3.75, 24.61], [2.41, 0.16, 23.75], [5.05, 1.43, 24.7], [2.88, 3.44, 25.3], [5.38, 6.55, 25.69], [5.03, 1.14, 47.88], [1.56, 2.83, 47.89], [2.62, 0.6, 48.59], [6.08, 3.38, 48.59], [5.35, 4.55, 46.36], [1.89, 7.1, 46.36], [2.69, 4.55, 46.26], [6.16, 7.1, 46.26], [5.35, 0.73, 44.09], [1.89, 3.25, 44.09], [2.7, 0.73, 44.16], [6.17, 3.26, 44.16], [5.38, 4.55, 41.99], [1.92, 7.11, 41.99], [2.74, 4.58, 41.99], [6.2, 7.08, 41.99], [5.38, 0.71, 39.83], [1.92, 3.27, 39.83], [2.74, 0.74, 39.83], [6.2, 3.24, 39.83], [5.38, 4.55, 37.68], [1.92, 7.11, 37.68], [2.74, 4.58, 37.68], [6.2, 7.08, 37.68], [5.38, 0.71, 35.52], [1.92, 3.27, 35.52], [2.74, 0.74, 35.52], [6.2, 3.24, 35.52], [5.38, 4.55, 33.37], [1.92, 7.11, 33.37], [2.74, 4.58, 33.37], [6.2, 7.08, 33.37], [5.38, 0.75, 31.25], [1.9, 3.25, 31.25], [2.73, 0.73, 31.22], [6.19, 3.27, 31.18], [5.45, 4.62, 28.99], [1.86, 7.06, 29.12], [2.79, 4.55, 29.11], [6.15, 7.14, 29.08], [5.08, 0.73, 26.99], [1.89, 2.91, 27.33], [2.48, 0.44, 26.82], [6.25, 3.18, 26.91]], "largest_force_eV_per_A": 0.064}, "run_times": ["structure search with the learned potential PET-MAD and D3 (116 atoms): 329 s on 16 vCPUs (AMD EPYC).", "r²SCAN+rVV10 potentials and edges of a bulk crystal in our DFT code, 2 runs (4 to 12 atoms): 6 to 11 s each on 16 vCPUs (AMD EPYC, Intel Xeon).", "HSE06 band edges of a bulk crystal in our DFT code, 2 runs (4 to 12 atoms): 19 to 26 s each on 16 vCPUs (AMD EPYC, Intel Xeon).", "r²SCAN+rVV10 relaxation of a slab in our DFT code, 3 runs (44 to 116 atoms): 20 to 115 s each on 16 vCPUs (AMD EPYC, Intel Xeon).", "r²SCAN+rVV10 single point of a slab in our DFT code, 3 runs (44 to 116 atoms): 38 to 186 s each on 16 vCPUs (AMD EPYC)."]}